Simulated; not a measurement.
{"material": "F-43m ZnS(110) on Pbcn CaNb₂O₆(010)", "family": "junctions of semiconductors and insulators", "design": {"substrate": "CaNb2O6", "film": "ZnS", "fit": 1}, "method": "One abrupt interface between two stoichiometric slabs in vacuum, at 0 K, with the film strained to the substrate. Indices are on the axes of each space group's standard setting. Each crystal was relaxed beforehand in r²SCAN+rVV10 in VASP. The learned potential PET-MAD ranked its faces and endings, and with D3 chose the arrangement, and but for magnetic metals and some other magnets set the film's thinning and inner displacements and each slab's far face, which DFT holds as they are. r²SCAN+rVV10 in our DFT code (PAW, 480 eV, dipole correction) relaxed up to 6 Å on each side of the interface, and the same atoms of each slab alone, for up to three pairs of endings. The values are those of the pair with the highest work of separation less the cost of its two cuts, which is the potential's less what the bare slabs gain in DFT. Band edges are those of the unstrained bulk crystals in HSE06, plus any spin–orbit shift from r²SCAN in VASP, lined up by the atoms' potentials in each slab's middle, and followed to the interface along any field there.", "check_against_measurements": {"summary": "The valence offsets were compared with published measurements on 103 pairs, whatever face was measured, and the conduction offsets on 40, many of them derived from measured gaps. They were 0.91 and 0.93 eV off (root mean square). Half of the valence offsets were within 0.38 eV, but 19 missed by over 1 eV, and the worst by 3.9 eV. Sorted afterwards, those with a face that is said to be made neutral by a partly filled plane, or with a warning of a field, did no better than predicting no change, and those with a gap of over 6 eV were about 1.2 eV off. The work and the dipole are unchecked. About a fifth of the library was added after this comparison: most of its magnets, ordered alloys and semimetals, every crystal of over 24 atoms, and those with Pr, Nd or a noble gas.", "properties": {"valence offset": {"bar": "missed, with a mean error in a change of 0.92 eV, against a bar of 0.35 and 1.76 for predicting no change", "least_change_taken_as_resolved": "0.95 eV"}, "conduction offset": {"bar": "missed, with a mean error in a change of 0.70 eV, against a bar of 0.35 and 1.42 for predicting no change", "least_change_taken_as_resolved": "0.95 eV"}}}, "known_limit": "Our DFT code often warns that a k-mesh, which is shifted off Γ, lacks the crystal's symmetry. For 107 bulk crystals with that warning, the HSE06 gaps were within 0.1 eV of VASP's. Its effect on the slabs is untested.", "warnings": ["Only those faces of CaNb₂O₆ that have small cells were tried, so it may have one of lower energy.", "Nothing tests how far the two crystals would react in time, or whether this interface could be grown. Other faces, endings or oxygen contents can give very different values."], "substrate": {"formula": "CaNb2O6", "space_group": "Pbcn", "lattice_lengths_A": [14.981, 5.737, 5.206], "face": "(010)", "cells_in_the_ending": 1, "outer_planes_before_relaxing": "O₄, Nb₂O₂ at 0.5 Å, Ca₂ at 1.0 Å, Nb₂O₂ at 1.5 Å", "on_the_relaxed_bare_face": "each element's outermost atom lies at a depth of 0.0 Å for O, 1.0 Å for Ca and 1.0 Å for Nb", "hse06_gap_eV": 5.28, "r2scan_rvv10_gap_without_spin_orbit_coupling_eV": 4.18, "spin_orbit_coupling_included": true, "bare_ionisation_energy_eV": 8.64, "bare_electron_affinity_eV": 3.35}, "film": {"formula": "ZnS", "space_group": "F-43m", "lattice_lengths_A": [5.37, 5.37, 5.37], "face": "(110)", "cells_in_the_ending": 1, "outer_planes_before_relaxing": "ZnS, ZnS at 1.9 Å", "on_the_relaxed_bare_face": "each element's outermost atom lies at a depth of 0.0 Å for S and 0.6 Å for Zn", "note": "The lattice lengths are the unstrained crystal's, and the bare levels the strained film's.", "hse06_gap_eV": 3.4, "r2scan_rvv10_gap_without_spin_orbit_coupling_eV": 2.7, "spin_orbit_coupling_included": true, "bare_ionisation_energy_eV": 6.77, "bare_electron_affinity_eV": 3.36}, "fit": "4 cells of ZnS(110) on 1 of CaNb₂O₆(010), with [001] along [001], in 78.0 Å² and 206 atoms; the film is strained by −1.4% and −3.1% in the plane and +2.0% along its normal", "values": {"valence_offset_eV": 2.35, "conduction_offset_eV": 0.47, "work_of_separation_J_per_m2": 0.67, "shortest_distance_across_A": 2.01, "interface_dipole_eV": 0.49, "alignment": "staggered (type II), with the lower conduction edge in CaNb₂O₆ and the higher valence edge in ZnS"}, "standard_errors": {}, "definitions": {"valence_offset_eV": "The film's valence edge less the substrate's.", "conduction_offset_eV": "The film's conduction edge less the substrate's.", "work_of_separation_J_per_m2": "The energy to part the interface into two relaxed slabs, with the film still strained.", "shortest_distance_across_A": "The shortest distance between an atom of the substrate and one of the film.", "interface_dipole_eV": "How far joining raises the film's levels against the substrate's, from where a common vacuum level puts them."}, "search": ["the learned potential PET-MAD, with D3's dispersion, relaxed 32 placings, and has a work of separation of 0.69 J/m² for this one", "CaNb₂O₆ ends, before relaxing and in one cell of its face, in O₄, Nb₂O₂ at 0.5 Å, Ca₂ at 1.0 Å, Nb₂O₂ at 1.5 Å", "ZnS ends, before relaxing and in one cell of its face, in ZnS, ZnS at 1.9 Å"], "other_endings": [], "bonding": "shortest distance across 2.01 Å (Zn–O, the film's atom first); contacts within 1.17 times their covalent radii and 0.7 Å of both atoms' shortest: Zn–O 5.1 per nm² at 2.01–2.05 Å, S–Nb 2.6 per nm² at 2.63–2.69 Å, S–Ca 1.3 per nm² at 2.78 Å", "structure": {"cell_A": [[5.206, 0.0, 0.0], [0.0, 14.981, 0.0], [0.0, 0.0, 51.84]], "symbols": "O O O O O O Nb Nb Ca Ca Nb Nb O O O O O O O O O O O O Nb Nb Ca Ca Nb Nb O O O O O O O O O O O O Nb Nb Ca Ca Nb Nb O O O O O O O O O O O O Nb Nb Ca Ca Nb Nb O O O O O O O O O O O O Nb Nb Ca Ca Nb Nb O O O O O O O O O O O O Nb Nb Ca Ca Nb Nb O O O O O O O O O O O O Nb Nb Ca Ca Nb Nb O O O O O O Zn S Zn S Zn S Zn S Zn S Zn S Zn S Zn S Zn S Zn S Zn S Zn S Zn S Zn S Zn S Zn S Zn S Zn S Zn S Zn S Zn S Zn S Zn S Zn S Zn S Zn S Zn S Zn S Zn S Zn S Zn S Zn S Zn S Zn S Zn S Zn S Zn S Zn S Zn S Zn S", "substrate_atoms": 126, "positions_from_the_learned_potential_A": [[2.27, 13.39, 6.58], [0.32, 1.59, 6.58], [3.01, 8.97, 6.82], [4.8, 6.01, 6.83], [4.85, 11.35, 7.02], [2.95, 3.64, 7.02], [1.14, 12.49, 7.61], [1.45, 2.49, 7.61], [1.3, 7.49, 7.59], [3.9, 14.98, 7.78], [3.77, 10.05, 8.01], [4.03, 4.93, 8.01], [2.17, 11.18, 8.53], [0.43, 3.8, 8.53], [0.38, 13.77, 8.62], [2.22, 1.21, 8.62], [0.05, 9.01, 8.67], [2.56, 5.98, 8.67], [5.18, 6.03, 9.52], [2.63, 8.95, 9.52], [4.76, 1.37, 9.65], [3.04, 13.61, 9.64], [3.14, 3.83, 9.92], [4.67, 11.15, 9.92], [1.46, 5.07, 10.23], [1.15, 9.91, 10.22], [1.3, 14.98, 10.43], [3.9, 7.49, 10.74], [4.15, 2.49, 10.9], [3.66, 12.5, 10.9], [0.61, 3.67, 11.26], [2.0, 11.31, 11.26], [2.09, 6.21, 11.44], [0.51, 8.78, 11.44], [2.68, 1.48, 11.61], [5.13, 13.5, 11.61], [2.54, 13.5, 12.39], [0.06, 1.48, 12.39], [3.09, 8.82, 12.54], [4.72, 6.16, 12.54], [4.56, 11.34, 12.79], [3.25, 3.64, 12.79], [1.04, 12.51, 13.07], [1.56, 2.47, 13.07], [1.3, 7.49, 13.28], [3.9, 0.0, 13.58], [3.64, 9.96, 13.79], [4.16, 5.02, 13.79], [1.96, 11.13, 14.07], [0.65, 3.85, 14.07], [0.49, 13.65, 14.32], [2.11, 1.33, 14.32], [5.15, 8.97, 14.47], [2.66, 6.01, 14.47], [0.06, 6.01, 15.25], [2.54, 8.97, 15.25], [4.72, 1.33, 15.41], [3.09, 13.65, 15.41], [3.25, 3.85, 15.66], [4.56, 11.13, 15.66], [1.56, 5.02, 15.94], [1.04, 9.96, 15.94], [1.3, 0.0, 16.15], [3.9, 7.49, 16.45], [4.16, 2.47, 16.66], [3.64, 12.51, 16.66], [0.65, 3.64, 16.94], [1.96, 11.34, 16.94], [2.11, 6.16, 17.19], [0.49, 8.82, 17.19], [2.66, 1.48, 17.34], [5.15, 13.5, 17.34], [2.54, 13.5, 18.12], [0.06, 1.48, 18.12], [3.09, 8.82, 18.27], [4.72, 6.16, 18.27], [4.56, 11.34, 18.52], [3.25, 3.64, 18.52], [1.04, 12.51, 18.81], [1.56, 2.47, 18.81], [1.3, 7.49, 19.02], [3.9, 0.0, 19.31], [3.64, 9.96, 19.53], [4.16, 5.02, 19.53], [1.96, 11.13, 19.81], [0.65, 3.85, 19.81], [0.49, 13.65, 20.06], [2.11, 1.33, 20.06], [5.15, 8.97, 20.21], [2.66, 6.01, 20.21], [0.03, 6.02, 21.03], [2.58, 8.97, 21.03], [4.71, 1.29, 21.11], [3.14, 13.69, 21.16], [3.22, 3.84, 21.33], [4.58, 11.14, 21.4], [1.55, 5.04, 21.66], [1.07, 9.98, 21.65], [1.28, 14.95, 21.87], [3.94, 7.51, 22.33], [4.06, 2.42, 22.32], [3.7, 12.55, 22.39], [0.58, 3.64, 22.63], [1.99, 11.39, 22.59], [2.1, 6.2, 22.91], [0.57, 8.84, 22.95], [2.59, 1.46, 23.04], [5.18, 13.51, 23.18], [2.62, 13.5, 23.87], [5.14, 1.47, 23.83], [3.34, 8.66, 24.45], [4.68, 6.23, 24.33], [4.7, 11.27, 24.28], [3.07, 3.68, 24.07], [1.18, 12.38, 24.54], [1.34, 2.61, 24.46], [1.31, 7.58, 24.79], [3.83, 0.05, 24.97], [3.98, 9.99, 25.48], [3.83, 4.93, 25.24], [2.2, 11.03, 25.23], [0.3, 3.76, 25.47], [0.81, 13.35, 26.05], [2.03, 1.53, 25.76], [0.36, 9.31, 26.24], [2.26, 5.74, 25.81], [4.97, 7.57, 44.68], [0.83, 9.44, 45.26], [1.98, 5.69, 43.26], [3.32, 7.57, 43.14], [4.61, 7.56, 41.21], [0.74, 5.69, 41.26], [1.99, 9.43, 39.3], [3.33, 7.55, 39.3], [4.6, 7.55, 37.37], [0.73, 9.43, 37.37], [1.99, 5.68, 35.43], [3.33, 7.55, 35.43], [4.6, 7.55, 33.49], [0.73, 5.68, 33.49], [1.97, 5.68, 31.52], [3.3, 7.54, 31.59], [4.46, 7.64, 29.59], [0.67, 5.77, 29.59], [2.16, 5.79, 27.85], [3.27, 7.77, 27.67], [4.97, 11.31, 44.68], [0.83, 13.18, 45.26], [1.98, 9.44, 43.26], [3.32, 11.31, 43.14], [4.61, 11.31, 41.21], [0.74, 9.43, 41.26], [1.99, 13.17, 39.3], [3.33, 11.3, 39.3], [4.6, 11.3, 37.37], [0.73, 13.17, 37.37], [1.99, 9.43, 35.43], [3.33, 11.3, 35.43], [4.6, 11.3, 33.49], [0.73, 9.43, 33.49], [2.0, 9.43, 31.57], [3.31, 11.31, 31.6], [4.51, 11.31, 29.62], [0.63, 9.46, 29.75], [1.67, 9.46, 27.74], [3.25, 11.23, 27.71], [4.97, 0.08, 44.68], [0.83, 1.95, 45.26], [1.98, 13.18, 43.26], [3.32, 0.07, 43.14], [4.61, 0.07, 41.21], [0.74, 13.18, 41.26], [1.99, 1.94, 39.3], [3.33, 0.06, 39.3], [4.6, 0.06, 37.37], [0.73, 1.94, 37.37], [1.99, 13.17, 35.43], [3.33, 0.06, 35.43], [4.6, 0.06, 33.49], [0.73, 13.17, 33.49], [2.0, 13.18, 31.56], [3.34, 0.07, 31.57], [4.67, 0.03, 29.66], [0.73, 13.11, 29.64], [1.95, 13.2, 27.68], [3.49, 14.9, 27.74], [4.97, 3.82, 44.68], [0.83, 5.69, 45.26], [1.98, 1.95, 43.26], [3.32, 3.82, 43.14], [4.61, 3.82, 41.21], [0.74, 1.94, 41.26], [1.99, 5.68, 39.3], [3.33, 3.81, 39.3], [4.6, 3.81, 37.37], [0.73, 5.68, 37.37], [1.99, 1.94, 35.43], [3.33, 3.81, 35.43], [4.6, 3.81, 33.49], [0.73, 1.94, 33.49], [2.01, 1.95, 31.53], [3.35, 3.82, 31.53], [4.69, 3.8, 29.61], [0.8, 1.92, 29.55], [2.28, 1.85, 27.73], [3.43, 3.87, 27.71]], "relaxed_positions_A": [[2.27, 13.39, 6.58], [0.32, 1.59, 6.58], [3.01, 8.97, 6.82], [4.8, 6.01, 6.83], [4.85, 11.35, 7.02], [2.95, 3.64, 7.02], [1.14, 12.49, 7.61], [1.45, 2.49, 7.61], [1.3, 7.49, 7.59], [3.9, 14.98, 7.78], [3.77, 10.05, 8.01], [4.03, 4.93, 8.01], [2.17, 11.18, 8.53], [0.43, 3.8, 8.53], [0.38, 13.77, 8.62], [2.22, 1.21, 8.62], [0.05, 9.01, 8.67], [2.56, 5.98, 8.67], [5.18, 6.03, 9.52], [2.63, 8.95, 9.52], [4.76, 1.37, 9.65], [3.04, 13.61, 9.64], [3.14, 3.83, 9.92], [4.67, 11.15, 9.92], [1.46, 5.07, 10.23], [1.15, 9.91, 10.22], [1.3, 14.98, 10.43], [3.9, 7.49, 10.74], [4.15, 2.49, 10.9], [3.66, 12.5, 10.9], [0.61, 3.67, 11.26], [2.0, 11.31, 11.26], [2.09, 6.21, 11.44], [0.51, 8.78, 11.44], [2.68, 1.48, 11.61], [5.13, 13.5, 11.61], [2.54, 13.5, 12.39], [0.06, 1.48, 12.39], [3.09, 8.82, 12.54], [4.72, 6.16, 12.54], [4.56, 11.34, 12.79], [3.25, 3.64, 12.79], [1.04, 12.51, 13.07], [1.56, 2.47, 13.07], [1.3, 7.49, 13.28], [3.9, 0.0, 13.58], [3.64, 9.96, 13.79], [4.16, 5.02, 13.79], [1.96, 11.13, 14.07], [0.65, 3.85, 14.07], [0.49, 13.65, 14.32], [2.11, 1.33, 14.32], [5.15, 8.97, 14.47], [2.66, 6.01, 14.47], [0.06, 6.01, 15.25], [2.54, 8.97, 15.25], [4.72, 1.33, 15.41], [3.09, 13.65, 15.41], [3.25, 3.85, 15.66], [4.56, 11.13, 15.66], [1.56, 5.02, 15.94], [1.04, 9.96, 15.94], [1.3, 0.0, 16.15], [3.9, 7.49, 16.45], [4.16, 2.47, 16.66], [3.64, 12.51, 16.66], [0.65, 3.64, 16.94], [1.96, 11.34, 16.94], [2.11, 6.16, 17.19], [0.49, 8.82, 17.19], [2.66, 1.48, 17.34], [5.15, 13.5, 17.34], [2.54, 13.5, 18.12], [0.06, 1.48, 18.12], [3.09, 8.82, 18.27], [4.72, 6.16, 18.27], [4.56, 11.34, 18.52], [3.25, 3.64, 18.52], [1.04, 12.51, 18.81], [1.56, 2.47, 18.81], [1.3, 7.49, 19.02], [3.9, 0.0, 19.31], [3.64, 9.96, 19.53], [4.16, 5.02, 19.53], [1.96, 11.13, 19.81], [0.65, 3.85, 19.81], [0.49, 13.65, 20.06], [2.11, 1.33, 20.06], [5.15, 8.97, 20.21], [2.66, 6.01, 20.21], [0.03, 6.02, 21.03], [2.58, 8.98, 21.03], [4.71, 1.3, 21.1], [3.13, 13.68, 21.15], [3.21, 3.84, 21.33], [4.58, 11.14, 21.4], [1.55, 5.03, 21.67], [1.06, 9.98, 21.66], [1.28, 14.95, 21.88], [3.93, 7.51, 22.34], [4.06, 2.42, 22.33], [3.7, 12.55, 22.4], [0.57, 3.64, 22.63], [1.99, 11.39, 22.58], [2.1, 6.19, 22.92], [0.57, 8.84, 22.95], [2.59, 1.46, 23.04], [5.17, 13.51, 23.17], [2.61, 13.5, 23.86], [5.16, 1.46, 23.82], [3.33, 8.67, 24.45], [4.68, 6.22, 24.34], [4.7, 11.26, 24.29], [3.06, 3.68, 24.07], [1.18, 12.37, 24.55], [1.35, 2.61, 24.47], [1.31, 7.57, 24.81], [3.85, 0.03, 24.98], [3.98, 9.99, 25.49], [3.84, 4.93, 25.25], [2.2, 11.03, 25.22], [0.31, 3.76, 25.46], [0.81, 13.35, 26.05], [2.03, 1.52, 25.76], [0.37, 9.32, 26.23], [2.26, 5.73, 25.81], [4.98, 7.58, 44.7], [0.83, 9.45, 45.28], [1.98, 5.7, 43.28], [3.32, 7.58, 43.16], [4.61, 7.57, 41.23], [0.75, 5.7, 41.28], [2.0, 9.44, 39.32], [3.33, 7.57, 39.32], [4.6, 7.57, 37.39], [0.73, 9.44, 37.39], [2.0, 5.69, 35.45], [3.33, 7.57, 35.45], [4.6, 7.57, 33.51], [0.73, 5.69, 33.51], [1.97, 5.69, 31.55], [3.3, 7.55, 31.6], [4.47, 7.64, 29.61], [0.68, 5.77, 29.6], [2.16, 5.77, 27.86], [3.27, 7.77, 27.66], [4.98, 11.32, 44.7], [0.83, 13.2, 45.28], [1.98, 9.45, 43.28], [3.32, 11.32, 43.16], [4.61, 11.32, 41.23], [0.75, 9.45, 41.28], [2.0, 13.18, 39.32], [3.33, 11.31, 39.32], [4.6, 11.31, 37.39], [0.73, 13.18, 37.39], [2.0, 9.44, 35.45], [3.33, 11.31, 35.45], [4.6, 11.31, 33.51], [0.73, 9.44, 33.51], [2.0, 9.44, 31.6], [3.31, 11.32, 31.61], [4.51, 11.31, 29.64], [0.64, 9.46, 29.75], [1.67, 9.47, 27.75], [3.27, 11.23, 27.7], [4.98, 0.09, 44.7], [0.83, 1.96, 45.28], [1.98, 13.19, 43.28], [3.32, 0.09, 43.16], [4.61, 0.08, 41.23], [0.75, 13.19, 41.28], [2.0, 1.95, 39.32], [3.33, 0.08, 39.32], [4.6, 0.08, 37.39], [0.73, 1.95, 37.39], [2.0, 13.18, 35.45], [3.33, 0.08, 35.45], [4.6, 0.08, 33.51], [0.73, 13.18, 33.51], [2.0, 13.19, 31.59], [3.35, 0.08, 31.58], [4.68, 0.03, 29.68], [0.75, 13.11, 29.66], [1.95, 13.2, 27.69], [3.51, 14.9, 27.74], [4.98, 3.83, 44.7], [0.83, 5.7, 45.28], [1.98, 1.96, 43.28], [3.32, 3.83, 43.16], [4.61, 3.83, 41.23], [0.75, 1.95, 41.28], [2.0, 5.69, 39.32], [3.33, 3.82, 39.32], [4.6, 3.82, 37.39], [0.73, 5.69, 37.39], [2.0, 1.95, 35.45], [3.33, 3.82, 35.45], [4.6, 3.82, 33.51], [0.73, 1.95, 33.51], [2.01, 1.95, 31.56], [3.35, 3.83, 31.54], [4.7, 3.81, 29.63], [0.82, 1.93, 29.56], [2.29, 1.83, 27.75], [3.45, 3.86, 27.7]], "largest_force_eV_per_A": 0.035}, "run_times": ["structure search with the learned potential PET-MAD and D3 (206 atoms): 451 s on 16 vCPUs (AMD EPYC).", "r²SCAN+rVV10 potentials and edges of a bulk crystal in our DFT code, 2 runs (2 to 36 atoms): 4 to 12 s each on 16 vCPUs (AMD EPYC).", "HSE06 band edges of a bulk crystal in our DFT code (36 atoms): 21 s on 60 vCPUs (AMD EPYC).", "HSE06 band edges of a bulk crystal in our DFT code (2 atoms): 9 s on 16 vCPUs (Intel Xeon).", "r²SCAN+rVV10 relaxation of a slab in our DFT code, 3 runs (80 to 206 atoms): 41 to 1,195 s each on 16 vCPUs (Intel Xeon).", "r²SCAN+rVV10 single point of a slab in our DFT code, 3 runs (80 to 206 atoms): 72 to 264 s each on 16 vCPUs (Intel Xeon)."]}